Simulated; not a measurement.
{"formula": "Y3Ga5", "space_group": "Cmcm", "property": "orbital make-up of the electronic states", "method": {"name": "r²SCAN, with Löwdin's projections of the states", "program": "our DFT code", "known_error": "In our tests on 61 crystals, our DFT code and VASP agreed within 0.05 eV on a centre and 1 point on a share nine times in ten, but another choice of orbitals often changes a share by 10 to 60% of itself, and typically moves a centre by 0.1 eV, or by 0.3 for an early metal's d and 0.7 for a metal's p."}, "notes": ["Our DFT code projects the states on free atoms' orbitals, made orthogonal by Löwdin's method, and our own script averages over energy, so counts and shares are approximate.", "A shell's centre is the mean energy of the middle 80% of its filled states, over all its element's atoms, and its marks are the means around their 10% and 90% points. Its count includes its share of the bonds, so a formally empty shell has one too.", "Energies are from the Fermi level, and states are counted down to −17 eV. A shell may have gaps between its marks, so its centre is a mean and needn't be a level. Weight in a distant band can pull a mark far out, and the centre too.", "Densities of states are of both spins, and are converged to about 5%, except beside narrow peaks and in dips. Those at the Fermi level are averaged over about 0.1 eV, so beside a steep edge they take in its tail.", "The rest of the states lies in shells that aren't named, such as most elements' outer s, or in no orbital, as between the atoms. Most metals' empty p shells aren't projected on, so their neighbours' counts and shares take in part of that weight.", "The d shell of Y is wide enough to take in part of the neighbours' states, so its weight in the filled states and at the Fermi level can be too high."], "caution": "The crystal's structure or ground state is in some doubt; see the notes after the results.", "values": {"filled_shells": {"Y 4d": {"electrons_per_atom": 2.1, "centre_eV": -1.99, "lower_mark_eV": -6.1, "upper_mark_eV": -0.3}, "Ga 4s": {"electrons_per_atom": 1.1, "centre_eV": -6.18, "lower_mark_eV": -9.4, "upper_mark_eV": -2.7}, "Ga 4p": {"electrons_per_atom": 2.1, "centre_eV": -2.61, "lower_mark_eV": -7.1, "upper_mark_eV": -0.6}}, "states_at_the_fermi_level_per_eV_per_atom": 0.49, "mean_states_per_eV_per_atom_in_ranges_from_the_fermi_level": {"−1.5 to 0 eV": 0.6, "−0.3 to 0 eV": 0.49, "0 to 0.3 eV": 0.49, "0 to 1.5 eV": 0.36}, "shares_at_the_fermi_level_percent": {"Y 4d": 55, "Ga 4p": 37, "Ga 4s": 4, "the rest": 3}, "states_at_the_fermi_level_per_eV_per_atom_of_its_element": {"Y 4d": 0.72, "Ga 4s": 0.03, "Ga 4p": 0.29}}, "structure": {"cell": {"a": 9.311, "b": 7.571, "c": 9.581}, "sites": [["Y", "4c", 0, 0.1506, 0.25], ["Y", "8e", 0.2987, 0, 0], ["Ga", "4c", 0, 0.5342, 0.25], ["Ga", "8f", 0, 0.1851, 0.5574], ["Ga", "8g", 0.2011, 0.7939, 0.25]], "relaxed_in": "r²SCAN", "starting_structure": "a guess, made by putting other elements into another crystal's structure, and relaxing or resizing it with learned potentials"}, "ground_state": {"method": "r²SCAN", "program": "our DFT code", "energy_above_hull_meV_per_atom": 39, "magnetic_order": "none"}, "notes_on_the_results": {"notes": ["Within 1.5 eV of the Fermi level the density of states, per eV and atom and averaged over about 0.1 eV, is highest (0.67) at −1.25 eV. Within 1.5 eV of the Fermi level it is lowest (0.14) at +1.30 eV.", "The remaining notes are on the crystal's structure and ground state.", "Another structure of this formula, one built by analogy with a form of Tb₃Ga₅, in space group Pnma, lies 9 meV per atom below the crystal."]}, "run_times": {"this_property": ["Our DFT code, r²SCAN single point with density of states (16 atoms, 144 k-points, 847-point k-mesh for the density of states): 37 s on 16 vCPUs (AMD EPYC)."]}}